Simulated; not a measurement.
{"film": "amorphous In–Ga oxide (In:Ga = 1:5)", "defect": "one F in place of an O", "series": "F atoms in place of O in amorphous In–Ga oxide (In:Ga = 1:5), from site to site", "method": "Plane-wave PAW DFT in our DFT code, at the one k-point (¼, ¼, ¼) and at the film's own fixed lattice. r²SCAN found the structures, with the middle of a smooth cutoff at 330 eV in the searches and then at 540 eV. HSE06, DD-PBE0 and HISS are single points at those structures, at 510 eV. DD-PBE0 has 1/ε∞ = 0.298 of exact exchange, by the film's calculated ε∞, and HISS is a double range-separated hybrid. An even number of electrons was relaxed without spin, and then tested for a lower magnetic state in r²SCAN, but not in the hybrids. \"HSE06, relaxed\" is no single point, but has each structure converged again in HSE06. At each charge DFT relaxed starting structures about the site. Where a first round of those gave a form of the wanted sort, with an even number of electrons, a learned potential proposed more. The lowest form of that sort was taken, which needn't be the lowest in the cell. Where hops were searched, it then settled, step by step, into any lower minimum that it reaches with its charge kept, either over less than 0.2 eV or, if that minimum is no hop away, by a way no higher than its lowest hop. The film wasn't annealed about it. At +1 it's the ion F⁻ at the chosen O's site, or within 2.5 Å of it. At −1, r²SCAN searched for a form that traps two further electrons on metals, of which one lies within 4.2 Å of that site or of the ion. Where there is none, or the level (+1/−1) lies over the conduction edge, it's a shallow donor as far as this search shows, and any such trap is at most metastable. Its starts had the ion at or beside its site, so that form and level are for an ion that has had no time to diffuse away. Parting into a neutral vacancy and a distant ion is often lower, and is estimated apart, where both were calculated. That adds the vacancy's formation energy to that of the added ion that is its cell's lowest in r²SCAN, with no interaction or barrier. Charge 0 wasn't searched, since all three traps of one electron that we tested gave it to the band in a larger cell. A hop moves the defect by over 1.5 Å, or changes which anions are bonded to each other. It keeps its charge all the way, and in r²SCAN has a barrier back of at least 0.15 eV. Ways on which the charge leaves for a band weren't aimed at, and don't count. A move of under 2.5 Å counts only if the ion both loses a metal and gains one. Changing places with an O was hardly searched. A hop may only cross the void that it's in, and leaving that can take several times as much, so the lowest doesn't show how mobile it is. Its hops were aimed at places between the film's atoms. Most leave its own site vacant, though an O may move in. Those by way of a second vacancy, which may be far lower, weren't searched. A hop's barrier is r²SCAN's highest saddle over the start, with no zero-point energy or correction for images. Where it has several, those within 0.1 eV of that one were tested too, and some lower ones, as where its prefactor is large. Its rate adds the waiting time over any of them that lengthens the wait by a quarter or more in some method. An untested one may still be the slowest. A rate is along that one way, and counts no time in any minimum but the start. A hop's end may fall further. A single hop may be undone, so these aren't the activation energies of diffusion. Climbing-image nudged elastic bands (NEBs) ran towards the likeliest neighbouring minima. A saddle was sought at each hump, and any that converged was relaxed down both sides, until saddles, or NEBs with no hump, joined the two ends, or a few rounds had run. The lowest hops found are given, with each sort of end in turn. Rates are from harmonic transition-state theory with quantum modes and no thermal expansion, times Skodje and Truhlar's tunnelling factor for a parabolic barrier. A prefactor is one saddle's rate divided by exp(−barrier/kT), so it includes the zero-point energy, which the barrier leaves out. Every method's rate has r²SCAN's prefactor, in which any other mode within 15 cm⁻¹ of zero counts as 15. The modes are the whole cell's, at the lower cutoff. Structures and charges are r²SCAN's. A way that was still unjoined after a few rounds of NEBs was dropped, unless those put it under every joined hop, in which case more were run. In, Ga and Zn count as bonded to O, F or N within 2.65, 2.35 and 2.5 Å, and to Cl within 0.35 more. Two anions are bonded within 2.1 Å, or 2.3 with Cl. A metal's count of O leaves out an added O₂. Its bond to O is broken or made if it passes that length by 0.15 Å on both sides.", "film's_making": "The film is modelled by 8 cubic, periodic and stoichiometric cells of 180 atoms, with no surface and no hydrogen of their own. A learned potential cooled each from a melt, at 10 K/ps from 1,900 to 700 K, at no pressure. r²SCAN relaxed the cells to zero pressure, though a cube keeps a shear stress of about 1 GPa, and aged them: it put a vacancy (neutral, and +2) or a proton at each O, or a hydride beside each metal atom, relaxed, undid that and relaxed again, and kept any form that was over 0.04 eV lower with no O–O or metal–metal bond. A wider search can still find lower ones. A sputtered or ALD film isn't made so, and its structure may differ.", "known_errors": "At 14 sites of seven such defects in two compositions, r²SCAN's search was repeated with about twice the starts and paths. Two, of F and Cl in an O's place, found lower starts and hadn't ended. Of the others' 14 lowest barriers, eight stayed within 0.05 eV, and six fell, by 3 to 23%, so a lower hop is often missed. Converged again in cells four times as large, in r²SCAN at the lower cutoff, 13 barriers moved by 0.06 eV (root mean square; 4% of their mean), and one of them by about 20%. Another, which moves 26 atoms, didn't converge there. At the same structures, 94 r²SCAN barriers, none of them O₂'s, differed in VASP by 0.05 eV (root mean square; 4% of their mean), and the oxide ion's by 9%. Against the RPA at the same structures, 131 barriers of F, Cl, N₂ and the oxide ion differed by 8% in r²SCAN, 4% in HSE06, 5% in DD-PBE0 and 14% in HISS (root mean squares, over their mean of 1.3 eV). These defects' prefactors weren't tested, and nor was the harmonic approximation.", "lab_check": "We know of no measured barrier or rate that is surely this defect's, so these values are unchecked.", "cell": {"atoms": "In12 Ga60 O108", "side_Å": 12.97, "film's_density_g/cm³": 5.5}, "site": "cell 1, site 114 (Ga3), an O that was chosen at random, apart from its cell's others", "charges": [{"charge": "+1", "start": {"it_is": "a fluoride ion", "its_anions": [{"atom": "F", "its_metals_(and_how_many_O_each_has)": "Ga at 1.91 Å (3 O), Ga at 2.04 Å (4 O)", "Bader_charge_e": -0.79}]}, "search": "36 relaxations at neighbouring places, 24 NEBs and 27 saddles, some of which may be the same", "hops": [{"hop": "F moves to another place", "its_move_Å": 4.68, "its_metals": {"kept": "none", "lost": "Ga2", "gained": "Ga2"}, "from_its_site_at_the_start_and_the_end_Å": [0.2, 4.6], "an_O_ends_within_1_Å_of_where_it_was": false, "saddles_on_the_way": 3, "film's_change": {"furthest_move": "F by 4.68 Å", "move_over_0.5_Å": "1 F and 3 O", "bonds_broken": "1 In–O and 1 Ga–O", "bonds_made": "1 Ga–O"}, "saddle": {"its_unstable_mode_moves_most": "In", "its_anions": [{"atom": "F", "its_metals_(and_how_many_O_each_has)": "Ga at 1.93 Å (4 O)", "Bader_charge_e": -0.82}], "atoms_within_3.5_Å_of_the_moving_F_xyz": "F 0.00 0.00 0.00; Ga 1.49 -1.15 -0.41; O 2.60 0.20 0.22; O -2.32 0.53 -1.09; O 0.93 -2.27 0.97; O 0.82 -1.29 -2.17; In -1.28 2.28 -0.67; O 0.60 2.60 0.50; Ga 2.30 2.06 0.18; O -0.10 1.25 -2.85; Ga -3.00 -0.86 -0.01; O -2.49 -0.28 1.98; Ga -0.39 2.43 2.06; Ga -0.53 -3.20 0.36; O -2.23 -2.50 0.61; O -0.29 1.03 3.25; Ga -1.83 0.34 -2.90", "imaginary_wavenumber_cm⁻¹": 62}, "end": {"it_is": "a fluoride ion", "its_anions": [{"atom": "F", "its_metals_(and_how_many_O_each_has)": "Ga at 1.99 Å (5 O), Ga at 2.09 Å (4 O)", "Bader_charge_e": -0.81}]}, "end_over_the_start_eV": {"r²SCAN": 1.47, "HSE06": 1.47, "DD-PBE0": 1.49, "HISS": 1.53, "HSE06, relaxed": 1.47}, "barrier_eV": {"r²SCAN": 1.95, "HSE06": 1.99, "DD-PBE0": 2.05, "HISS": 2.15, "HSE06, relaxed": 1.98}, "barrier's_range_across_methods": {"eV": 0.2, "percent_of_their_mean": 10}, "zero-point_change_eV": -0.04, "other_saddles_that_slow_it": [{"over_r²SCAN's_highest_eV": {"r²SCAN": -0.01, "HSE06": 0.01, "DD-PBE0": 0.01, "HISS": 0.02}, "imaginary_wavenumber_cm⁻¹": 78, "zero-point_change_eV": -0.04, "prefactor_THz": {"100 °C": 31.0, "250 °C": 27.0, "400 °C": 26.0}}], "rates": {"100 °C": {"prefactor_THz": 37.0, "log10_of_the_rate_per_second": {"r²SCAN": -13.0, "HSE06": -13.7, "DD-PBE0": -14.5, "HISS": -15.9, "HSE06, relaxed": -13.6}, "range_in_decades": 2.9}, "250 °C": {"prefactor_THz": 33.0, "log10_of_the_rate_per_second": {"r²SCAN": -5.6, "HSE06": -6.0, "DD-PBE0": -6.6, "HISS": -7.6, "HSE06, relaxed": -6.0}, "range_in_decades": 2.1}, "400 °C": {"prefactor_THz": 31.0, "log10_of_the_rate_per_second": {"r²SCAN": -1.4, "HSE06": -1.8, "DD-PBE0": -2.2, "HISS": -3.0, "HSE06, relaxed": -1.7}, "range_in_decades": 1.6}}, "notes": ["Its rates count the other saddle given too, while the barrier and the prefactor beside them are those of r²SCAN's highest alone. A height over it is from single points at both saddles, as the search left them, with spin tested only at a narrow gap. Relaxed HSE06 takes HSE06's."]}], "barriers_of_the_other_hops_that_were_found,_in_r²SCAN_at_the_lower_cutoff_eV": [2.0, 2.04, 2.31, 2.82, 3.04, 3.51], "notes": ["While its hops were searched, it settled 0.11 eV under the first search's lowest form, in r²SCAN, and they start from there."]}], "note_on_the_runs": "A run of rough relaxations has up to four, with the time of all and the steps of the longest.", "run_times": ["rough r²SCAN relaxations of a search, in our DFT code, 10 runs (180 atoms): 412 to 1,314 s each on 4 vCPUs (AMD EPYC, Intel Xeon).", "rough r²SCAN bands, with their saddles and descents, in our DFT code, 24 runs (180 atoms): 258 to 5,423 s each on 4 vCPUs (AMD EPYC, AMD EPYC 9755, Intel Xeon).", "r²SCAN saddle search and single point, in our DFT code (180 atoms): 619 s on 8 vCPUs (AMD EPYC 9755).", "single points in HSE06, DD-PBE0, HISS, with the search for lower states, in our DFT code, 2 runs (180 atoms): 39 to 46 s each on one H100.", "HSE06 saddle search and single point, in our DFT code (180 atoms): 28 s on one H100.", "r²SCAN relaxation and single point, in our DFT code (180 atoms): 346 s on 8 vCPUs (AMD EPYC 9755).", "HSE06 relaxation and single point, in our DFT code (180 atoms): 22 s on one H100.", "the whole cell's rough r²SCAN force constants, by finite differences, in our DFT code, 3 runs (180 atoms): 229 to 261 s each on one H100.", "single points in r²SCAN, HSE06, DD-PBE0, HISS, with the search for lower states, in our DFT code, 2 runs (180 atoms): 63 to 69 s each on one H100."]}